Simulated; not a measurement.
{"material": "amorphous As₅₀Ga₇S₄₃", "family": "chalcogenide glasses", "design": {"Ge": 0, "As": 50, "Sb": 0, "Si": 0, "Ga": 7, "chalcogens": {"S": 100}}, "nominal_atomic_percent": {"As": 50, "Ga": 7, "S": 43.0}, "method": "One small cell of this glass, which a learned potential quenched from the melt. r²SCAN-D3 in the DFT code relaxed the atoms without spin, in a cell whose volume the potential had set, and HSE06 was run on the result. A gap lies between a cell's highest filled and lowest empty levels at Γ. The gap without tail states leaves about four orbitals per hundred atoms out of each band. The formation energy is from the elements' crystals, with no correction. The quench is many orders of magnitude faster than any real melt's, and the glass has no hydrogen or pores, so a deposited film may be denser or lighter. This composition may crystallise or unmix when it is really melted. In tests r²SCAN-D3 lowered the potential's resting cells by 20 to 75 meV/atom, so the potential's structures are approximate.", "check_against_measurements": "None of these values has been checked against measurements.", "atoms_in_the_cell": {"As": 40, "Ga": 6, "S": 34}, "shows_crystalline_order": false, "formation_energy_ev_per_atom": -0.136, "r2scan_gap_ev": 0.893, "r2scan_gap_without_tail_states_ev": 1.642, "hse06_gap_ev": 1.33, "hse06_gap_without_tail_states_ev": 2.141, "relaxation": {"converged": true, "steps": 27, "energy_change_ev": -2.361, "largest_force_left_ev_per_angstrom": 0.023}, "structure_from_the_learned_potential": {"cubic_cell_side_angstrom": 12.791, "positions_angstrom": {"As": [[2.808, 1.75, 3.485], [0.803, 4.422, 8.305], [1.152, 0.829, 7.236], [6.18, 11.089, 11.166], [3.853, 6.806, 4.811], [7.29, 5.007, 12.66], [2.084, 9.774, 0.6], [1.399, 2.235, 9.297], [10.777, 0.389, 8.618], [5.278, 7.576, 1.186], [9.867, 5.261, 7.838], [4.015, 5.927, 10.769], [12.064, 1.554, 10.501], [6.204, 12.054, 8.89], [8.932, 7.728, 2.079], [7.055, 6.524, 8.785], [0.969, 7.413, 10.609], [9.868, 11.304, 1.008], [1.302, 8.201, 2.433], [3.657, 0.66, 6.705], [8.581, 12.092, 11.722], [11.479, 3.444, 7.285], [4.878, 5.314, 0.217], [4.755, 0.03, 12.27], [5.223, 5.236, 7.627], [10.351, 11.194, 10.112], [9.377, 0.526, 2.447], [9.764, 5.387, 2.694], [2.357, 5.169, 1.876], [5.0, 10.144, 7.687], [4.968, 3.882, 9.713], [4.714, 11.846, 1.811], [7.497, 7.485, 12.766], [2.323, 2.696, 1.182], [7.281, 4.52, 10.267], [11.589, 8.306, 4.742], [11.179, 7.244, 8.855], [7.778, 11.87, 3.801], [5.219, 1.344, 2.643], [9.494, 8.692, 7.459]], "Ga": [[0.497, 5.19, 5.171], [8.95, 2.662, 10.286], [2.654, 11.677, 9.664], [12.672, 0.363, 2.088], [11.095, 6.515, 12.476], [7.326, 5.536, 5.101]], "S": [[6.485, 3.858, 6.441], [10.96, 9.903, 6.269], [2.586, 12.298, 11.874], [11.709, 3.55, 5.112], [8.766, 1.358, 8.436], [0.76, 11.767, 8.406], [11.118, 0.308, 3.785], [2.121, 4.281, 6.498], [3.325, 8.546, 3.404], [11.946, 11.78, 0.344], [0.348, 5.347, 2.896], [5.61, 7.498, 10.207], [0.137, 2.392, 1.018], [9.467, 6.181, 5.829], [3.748, 11.287, 6.134], [9.864, 7.241, 10.67], [0.561, 9.323, 11.68], [3.432, 9.617, 9.167], [6.004, 7.407, 4.743], [3.872, 4.881, 3.541], [7.756, 4.482, 3.062], [10.21, 4.579, 0.649], [6.832, 11.063, 1.875], [0.22, 9.752, 3.678], [11.06, 3.544, 10.379], [0.501, 5.886, 12.134], [4.244, 0.563, 9.016], [3.859, 8.657, 12.508], [10.939, 8.213, 1.229], [1.86, 12.545, 3.168], [8.531, 1.476, 12.21], [6.352, 0.731, 4.479], [0.192, 7.235, 6.137], [8.7, 10.29, 8.894]]}}, "structure_relaxed_by_dft": {"cubic_cell_side_angstrom": 12.791, "positions_angstrom": {"As": [[2.851, 1.904, 3.261], [0.688, 4.401, 8.593], [1.237, 0.952, 7.289], [6.273, 10.859, 11.17], [4.229, 6.289, 4.763], [7.271, 4.902, 0.16], [2.044, 9.695, 12.753], [1.374, 2.203, 9.435], [10.673, 0.332, 8.417], [4.961, 7.582, 1.09], [9.943, 5.101, 7.837], [3.981, 6.111, 10.377], [11.962, 1.416, 10.366], [6.1, 11.908, 8.878], [8.777, 7.608, 2.36], [7.342, 6.347, 8.908], [0.629, 7.163, 10.042], [9.713, 11.413, 1.08], [1.739, 8.333, 3.067], [3.744, 0.711, 6.977], [8.458, 12.106, 11.706], [11.64, 3.388, 7.213], [4.649, 5.486, 12.657], [4.755, 12.58, 12.27], [5.525, 5.149, 7.653], [10.18, 11.305, 10.041], [9.016, 0.747, 2.205], [9.785, 5.321, 2.684], [2.803, 5.027, 1.418], [5.015, 10.04, 7.548], [4.981, 3.92, 9.75], [4.611, 11.718, 1.856], [7.38, 7.416, 0.262], [2.466, 2.607, 0.905], [7.274, 4.478, 10.476], [11.741, 8.322, 5.022], [10.957, 7.18, 8.953], [7.738, 12.105, 3.803], [5.186, 1.276, 2.436], [9.364, 8.675, 7.453]], "Ga": [[0.764, 5.605, 5.65], [8.815, 2.573, 10.067], [2.438, 11.243, 9.554], [12.486, 0.785, 2.042], [10.915, 6.634, 12.541], [7.595, 5.071, 5.178]], "S": [[6.622, 3.565, 6.532], [10.713, 9.984, 6.26], [2.591, 11.838, 11.866], [12.207, 3.86, 5.156], [8.772, 1.477, 8.138], [0.687, 11.832, 8.312], [10.788, 1.007, 3.533], [2.3, 4.658, 7.068], [3.683, 8.419, 4.25], [11.775, 11.956, 0.513], [0.871, 6.318, 3.48], [5.768, 7.503, 9.979], [0.238, 2.728, 0.95], [9.599, 6.062, 5.861], [3.911, 11.407, 6.117], [9.675, 7.339, 10.785], [0.711, 9.436, 10.893], [3.364, 9.356, 8.861], [6.352, 6.983, 5.0], [4.573, 4.945, 2.848], [8.017, 4.051, 3.219], [9.803, 4.709, 0.485], [6.641, 10.826, 2.199], [0.465, 9.802, 4.243], [10.898, 3.385, 10.436], [0.268, 6.113, 11.935], [4.1, 0.226, 9.178], [4.046, 8.838, 12.141], [10.745, 8.155, 1.399], [1.611, 0.04, 3.097], [7.931, 1.453, 11.85], [6.154, 0.758, 4.408], [0.122, 7.471, 6.774], [8.562, 10.223, 8.88]]}}, "run_times": ["a learned potential's quench at 0.5 K/ps in LAMMPS, 4 melts to a run, 4 runs (400 atoms): 8,816 to 9,483 s each on 4 vCPUs (AMD EPYC).", "a learned potential's quench of 6 small cells in LAMMPS (80 atoms): 306 s on 4 vCPUs (AMD EPYC).", "r²SCAN-D3 relaxation, 6 runs (78 to 80 atoms): 108 to 308 s each on 16 vCPUs (AMD EPYC, Intel Xeon).", "r²SCAN-D3 single point, 6 runs (78 to 80 atoms): 7 to 16 s each on 16 vCPUs (AMD EPYC, Intel Xeon).", "HSE06 single point, 6 runs (78 to 80 atoms): 20 to 50 s each on 16 vCPUs (AMD EPYC, Intel Xeon)."]}